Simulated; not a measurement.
{"property": "local vibrational modes of a defect", "host": "polar orthorhombic HfO₂", "formula": "HfO2", "defect": "Si on a site of Hf paired with a vacancy of O", "symbol": "Si_Hf–v_O", "charge": "+2", "space_group_of_the_host": "Pca2_1", "series": ["Local modes of Si on a site of Hf paired with another defect, in polar orthorhombic HfO₂", "Local modes of Si_Hf–v_O in polar orthorhombic HfO₂, by charge", "Local modes of Si_Hf–v_O(+2) across hosts"], "method": "Every value is calculated by DFT, and not measured, in the plane-wave PAW program VASP 6.6.1, and is in the meta-GGA r²SCAN unless it's under another method's name. The cell has 96 sites, on the lattice of r²SCAN in our DFT code, with one mean-value k-point, a cutoff of 500 eV and the PAW files Hf_sv_GW, O_GW_new and Si. Its charge has a uniform background, and its forces no correction for that. Each run began with a rough one in PBEsol, from neutral atoms, whose mismatch in charge can set off a BRMIX warning there. The form and spin that it starts from were the lowest at this charge in HSE06, in a search of many sites, shapes and spins in our DFT code, on an earlier build, in which this charge is stable for some Fermi levels. That leaves out states whose carrier spreads into the host's bands. Such a search misses a lower form in about 4% of cases. r²SCAN relaxed that start, and moved the light atom (Si#1) by ±0.02 Å along three axes. The other force constants began as the perfect supercell's in r²SCAN, with guessed springs for new bonds. Those that a local mode needs were then calculated, by further moves along it, until at least 95% of it lay along calculated moves. That analysis is by our own code. To compare methods, the screened hybrid HSE06 and the GGAs PBEsol and RPBE were each set to relax the defect in that cell, and to move it there along the highest of those modes, up to three (only the highest of a degenerate set), allowing for a small change in their shape. All keep that one lattice. Each method's own would change its values. There is no dispersion term, spin–orbit coupling, temperature or zero-point expansion of the lattice.", "lab_check": "For modes of heavier atoms, r²SCAN passed a check against 45 measured lines in semiconductors, with none in an oxide. It found no mode for one. Its harmonic values of the rest were 2.0% off on average and 9% at worst, and its changes between defects in one host were 8% off, with the right sign in 269 of the 270 that were over 3%. HSE06 was about 2% off, and PBEsol and RPBE 3 to 4% too low. Over both H and heavier atoms, 45 isotope shifts were 4.6% off. Most of the measured lines were read in abstracts, reviews and tables, and no mode in a gap of the host's bands was among them.", "known_error": "In 95 defects in oxides, nitrides and other crystals with wide gaps, a cell of about twice this size changed local modes by 0.5% on average and 2.6% at most, but for one that relaxed otherwise. A 2×2×2 k-mesh changed those of about 120 defects by 0.2% on average and 3% at most. Harder PAW files at 950 eV changed 115 defects' modes by 0.5% on average and 7% at most. Moving every atom changed three defects' by at most 0.2%. A mode near a band's edge can count as local in one cell and not in another, and one can be missed if it's weakly localised, above all in a gap, or if it lies mostly on a displaced neighbour. Under 1,000 cm⁻¹ HSE06's values, which come from its forces, are now and then rough. ", "definitions": "A local mode here lies outside the perfect crystal's phonon bands (over 1% above their top, or in a gap and 2.5% clear of them), and has at least 30% of its kinetic energy on the light atoms and their neighbours. The defect's other atoms may have modes of their own, which are given apart, and only where they were calculated and lie over 2% above the bands. The point group is that of the atoms within about 3 Å of the defect, to 0.05 Å. Modes that it makes degenerate are given as one, at their mean, since the cell's shape and its k-points can split them, and can lower the point group too. Wavenumbers are harmonic unless they're called anharmonic, and are for each element's commonest isotope. Whether a mode shows in infrared absorption or Raman scattering isn't calculated. A light atom's force constants and own wavenumbers are with every other atom held, along its three principal axes, and aren't lines of a spectrum. Its quartiles are those of the wavenumbers among which its kinetic energy along that axis is shared once all atoms move. Inside the host's bands these are rough, since they rest mostly on the perfect crystal's force constants, and are no sharp lines. A small v is a vacancy.", "notes": ["In the search r²SCAN preferred a somewhat different structure, so in r²SCAN this one may be metastable."], "structure_in_r²SCAN": {"shape": "One Si lies 0.30 Å from a 7-fold site of Hf, with 4 O at 1.67 to 1.70 Å. A 3-fold site of O is empty, 2.23 Å from the Si. Of the host's other atoms, these have drawn apart: Hf–O from 2.12 to 2.75 Å.", "point_group": "C1", "atoms_Å": {"Si#1": "0.000 0.000 0.000", "O#2": "-0.719 1.261 -0.822", "O#3": "1.040 -0.706 -1.106", "O#4": "0.800 0.829 1.238", "O#5": "-1.019 -1.040 0.877"}, "largest_force_left_eV/Å": 0.01}, "electrons_in_r²SCAN": {"net_spin_μB": 0, "least_gap_within_one_spin_at_the_k_point_eV": 4.53, "energies_of_other_net_spins_above_it_unrelaxed_eV": {"2 μB": 4.53}}, "top_of_the_host's_phonon_bands_in_r²SCAN": "786 cm⁻¹, from the force constants of a perfect cell of 144 sites. Those lack the long-range field of the longest longitudinal optical waves, which may lie higher, or in a gap. Without that field a gap among the optical bands can also close, and a mode in it then isn't listed.", "local_modes": [{"r²SCAN_wavenumber_cm⁻¹": 839, "degeneracy": 1, "lies": "7% above the host's phonon bands", "motion": "It mainly stretches O#2–Si#1.", "shares_of_its_kinetic_energy": {"O#2": 0.5, "Si#1": 0.27, "O#5": 0.03}, "moves_for_a_longest_of_1": {"Si#1": "0.06 -0.44 0.32", "O#2": "-0.46 0.74 -0.49", "O#3": "0.12 -0.04 -0.14", "O#4": "0.05 0.09 0.09", "O#5": "0.12 0.17 -0.12"}, "changes_of_bonds_with_those_moves": {"Si#1–O#2": 1.52, "Si#1–O#3": 0.17, "Si#1–O#5": -0.63}, "isotopes_in_r²SCAN": [{"change": "³⁰Si in place of ²⁸Si at Si#1", "wavenumber_cm⁻¹": 831, "shift_cm⁻¹": -7.2}, {"change": "¹⁸O in place of ¹⁶O at O#2", "wavenumber_cm⁻¹": 817, "shift_cm⁻¹": -21.6}], "by_method_cm⁻¹": {"r²SCAN": 839, "HSE06": 844, "PBEsol": 809, "RPBE": 822}, "methods'_range_as_%_of_their_mean": 4.2}, {"r²SCAN_wavenumber_cm⁻¹": 829, "degeneracy": 1, "lies": "5% above the host's phonon bands, but so near them that the longest longitudinal optical waves, which the cell lacks, may reach it", "motion": "It mainly stretches O#3–Si#1.", "shares_of_its_kinetic_energy": {"O#3": 0.37, "Si#1": 0.31, "O#4": 0.05, "O#5": 0.03}, "moves_for_a_longest_of_1": {"Si#1": "-0.38 0.28 0.51", "O#2": "0.11 -0.13 0.06", "O#3": "0.64 -0.32 -0.70", "O#4": "-0.15 -0.18 -0.27", "O#5": "0.18 0.14 -0.15"}, "changes_of_bonds_with_those_moves": {"Si#1–O#2": -0.29, "Si#1–O#3": 1.68, "Si#1–O#4": -0.69, "Si#1–O#5": -0.59}, "isotopes_in_r²SCAN": [{"change": "³⁰Si in place of ²⁸Si at Si#1", "wavenumber_cm⁻¹": 820, "shift_cm⁻¹": -8.3}, {"change": "¹⁸O in place of ¹⁶O at O#3", "wavenumber_cm⁻¹": 814, "shift_cm⁻¹": -14.8}], "by_method_cm⁻¹": {"r²SCAN": 829, "HSE06": 856, "PBEsol": 798, "RPBE": 798}, "methods'_range_as_%_of_their_mean": 7.0}], "light_atoms_in_r²SCAN": [{"atom": "Si#1", "neighbours_Å": {"O#2": 1.668, "O#3": 1.674, "O#4": 1.691, "O#5": 1.7}, "principal_axes": [{"axis": "-0.46 -0.19 0.87", "force_constant_eV/Å²": 37.4, "own_wavenumber_cm⁻¹": 603, "quartiles_cm⁻¹": [360, 520, 830]}, {"axis": "-0.31 0.95 0.04", "force_constant_eV/Å²": 34.7, "own_wavenumber_cm⁻¹": 580, "quartiles_cm⁻¹": [300, 530, 830]}, {"axis": "0.83 0.26 0.49", "force_constant_eV/Å²": 28.7, "own_wavenumber_cm⁻¹": 528, "quartiles_cm⁻¹": [260, 450, 740]}]}], "bonds_by_method_Å": {"mean from Si#1 to O#2, O#3, O#4 and O#5": {"r²SCAN": 1.683, "HSE06": 1.678, "PBEsol": 1.698, "RPBE": 1.698}}, "host_crystal": {"primitive_cell_Å": ["0.0000 5.0301 0.0000", "0.0000 0.0000 5.0588", "5.2461 0.0000 0.0000"], "supercell_matrices": {"96 sites": [[0, 0, 2], [1, 2, 0], [-2, 0, 1]]}}, "run_times": ["r²SCAN relaxation, force constants and local modes, in VASP, in the small cell (95 atoms): 7,006 s on 16 vCPUs (Intel Xeon).", "HSE06 relaxation and displacements, in VASP, in the small cell (95 atoms): 11,167 s on 32 vCPUs (Intel Xeon).", "PBEsol relaxation and displacements, in VASP, in the small cell (95 atoms): 1,161 s on 16 vCPUs (AMD EPYC).", "RPBE relaxation and displacements, in VASP, in the small cell (95 atoms): 2,072 s on 16 vCPUs (Intel Xeon).", "r²SCAN single point at another spin, in VASP, in the small cell (95 atoms): 311 s on 32 vCPUs (Intel Xeon)."]}